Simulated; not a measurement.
{"formula": "TaAsO4", "space_group": "P-1", "property": "elastic stiffness", "method": {"name": "r²SCAN, from the stresses under strains of about 1% with the atoms relaxed, at 0 K", "program": "dft", "known_error": "In our tests of r²SCAN on semiconductors and insulators without moments, the bulk modulus was typically 6% from the measured one (167 crystals), and the shear modulus 4%, mostly too high (57)."}, "notes": ["The constants are the independent ones, in Voigt's notation, with x along a and y in the plane of a and b.", "The first three moduli are a polycrystal's, as Hill's means of Reuss's and Voigt's bounds, and they give the sound speeds and the Debye temperature. The hydrostatic bulk modulus is a single crystal's, in the limit of zero pressure. The minimum conductivity is Cahill's estimate of what vibrations alone would carry in the same solid fully disordered, at high temperature, and isn't the crystal's.", "An elastically stable crystal can still have unstable vibrations.", "The values leave out spin–orbit coupling.", "The remaining notes are on the crystal's structure and ground state.", "In a wide-gap oxide of Ti, V, Nb, Ta, Mo or W, the gap in r²SCAN is typically 0 to 15% below the measured edge of absorption, by our tests."], "structure": {"cell": {"a": 5.475, "b": 7.587, "c": 8.067, "alpha": 102.44, "beta": 91.42, "gamma": 93.42}, "sites": [["Ta", "2i", 0.2328, 0.3364, 0.2002], ["Ta", "2i", 0.2464, 0.3317, 0.6786], ["As", "2i", 0.1294, 0.8633, 0.1376], ["As", "2i", 0.2981, 0.875, 0.6684], ["O", "2i", 0.0189, 0.916, 0.8129], ["O", "2i", 0.0654, 0.8124, 0.3346], ["O", "2i", 0.0695, 0.5477, 0.7512], ["O", "2i", 0.1518, 0.2775, 0.954], ["O", "2i", 0.2684, 0.3392, 0.4534], ["O", "2i", 0.3973, 0.1006, 0.6749], ["O", "2i", 0.4462, 0.5391, 0.2115], ["O", "2i", 0.4864, 0.1609, 0.1769]], "relaxed_in": "r²SCAN", "starting_structure": "a guess, made by putting other elements into another crystal's structure, and relaxing or resizing it with learned potentials"}, "values": {"bulk_modulus_GPa": 57.8, "shear_modulus_GPa": 44.9, "young_modulus_GPa": 107, "poisson_ratio": 0.19, "elastically_stable": true, "elastic_constants_GPa": {"C11": 129, "C12": 34.1, "C13": 35.1, "C22": 154, "C23": 9.6, "C33": 96.1, "C44": 33.2, "C55": 41.7, "C66": 60.7, "C14": 6.6, "C15": 8.3, "C16": 6.1, "C24": -9.4, "C25": -0.7, "C26": 4.2, "C34": 5.1, "C35": 8.3, "C36": 0.4, "C45": -1.7, "C46": 2.6, "C56": 1.2}, "density_g_per_cm3": 6.51, "hydrostatic_bulk_modulus_GPa": 55.9, "bulk_modulus_bounds_GPa": [55.9, 59.6], "shear_modulus_bounds_GPa": [42.6, 47.1], "universal_anisotropy_index": 0.6, "bulk_over_shear_modulus": 1.29, "young_moduli_along_x_y_z_GPa": [108, 140, 85.2], "linear_compressibilities_along_x_y_z_per_TPa": [4.34, 4.96, 8.59], "longitudinal_sound_speed_km_per_s": 4.25, "transverse_sound_speed_km_per_s": 2.63, "mean_sound_speed_km_per_s": 2.9, "debye_temperature_K": 361, "minimum_lattice_thermal_conductivity_W_per_m_K": 0.93}, "ground_state": {"method": "r²SCAN", "program": "dft", "energy_above_hull_meV_per_atom": 24, "magnetic_order": "none"}, "run_times": {"this_property": ["r²SCAN relaxation in a fixed cell for the elastic constants, 13 runs (24 atoms, 60 k-points): from 23 s (4 steps) to 36 s (7 steps) on 16 vCPUs, summing to 6.4 min."]}}